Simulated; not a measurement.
{"material": "Pnma Ru₄Si₃(001) on I-42d MgGeP₂(110)", "family": "metals on semiconductors and insulators", "design": {"substrate": "MgGeP2", "film": "Ru4Si3", "fit": 1}, "method": "One abrupt interface between two stoichiometric slabs in vacuum, at 0 K, with the film strained to the substrate. Indices are on the axes of each space group's standard setting. Each crystal was relaxed beforehand in r²SCAN+rVV10 in VASP. The learned potential PET-MAD ranked its faces and endings, and with D3 chose the arrangement, and but for magnetic metals and some other magnets set the film's thinning and inner displacements and each slab's far face, which DFT holds as they are. r²SCAN+rVV10 in our DFT code (PAW, 480 eV, dipole correction) relaxed up to 6 Å on each side of the interface, and the same atoms of each slab alone, for up to three pairs of endings. The values are those of the pair with the highest work of separation less the cost of its two cuts, which is the potential's less what the bare slabs gain in DFT. Band edges are those of the unstrained bulk crystals in HSE06, plus any spin–orbit shift from r²SCAN in VASP, lined up by the atoms' potentials in each slab's middle, and followed to the interface along any field there.", "check_against_measurements": {"summary": "The barriers were compared with published measurements on 249 pairs, whatever face was measured and with a pair's two barriers related by its measured gap, and were 0.45 eV off for electrons and 0.53 for holes (root mean square), with the largest misses on wide gaps. Their differences between two substrates under one metal beat predicting none, though for electrons only narrowly without the gaps of over 5 eV, but those between two metals on one substrate didn't: they were 0.44 eV off against 0.38, though 70% of those measured at 0.2 eV or more had the right sign. The works were compared with those of 62 pairs, mostly from liquid drops on ceramics or glass and then raised by 28% (the median by which the solid metals' calculated surface energies exceed their liquids' measured surface tensions), and were 0.76 J/m² too high on average, most of all on nitrides, SiC and diamond, and their differences were worse than predicting none (1.04 against 0.54 J/m²). The dipole is unchecked. Where two metals' barriers were calculated to differ by 0.65 eV or more, the measured difference was typically a third of that, so a ranking of metals is the calculation's, and may not hold in real contacts. The 25 electron barriers that were calculated at 0.6 eV or less, with 1.5 eV or more for holes, were 0.5 eV too low on average. About a fifth of the library was added after this comparison: most of its magnets, ordered alloys and semimetals, every crystal of over 24 atoms, and those with Pr, Nd or a noble gas. Eleven electron barriers with those metals, seven of them Cr's, were then 0.77 eV off, or 0.43 without Cr on BN, which was 2.2 eV too low. Three more were stopped unfinished.", "properties": {"electron barrier": {"bar": "missed, with an error in a change of substrate of 0.63 eV, against a bar of 0.40 and 1.31 for predicting no change", "least_change_taken_as_resolved": "0.65 eV"}, "hole barrier": {"bar": "missed, with an error in a change of substrate of 0.80 eV, against a bar of 0.40 and 1.71 for predicting no change", "least_change_taken_as_resolved": "0.8 eV"}}, "failed": {"a barrier's change between two metals on one substrate": "an error of 0.44 eV, against a bar of 0.40 and 0.38 for predicting no change", "work of separation": "an error in a change of 1.04 J/m², against a bar of 0.45 and 0.54 for predicting no change"}}, "known_limit": "Against measurements of liquid metals on crystals with a gap, this method's works of separation did worse than predicting no change. They are those of ideal, clean faces, and can be many times the measured ones, above all on diamond, SiC and nitrides. Our DFT code often warns that a k-mesh, which is shifted off Γ, lacks the crystal's symmetry. For 107 bulk crystals with that warning, the HSE06 gaps were within 0.1 eV of VASP's. Its effect on the slabs is untested.", "warnings": ["Only those faces of Ru₄Si₃ that have small cells were tried, so it may have one of lower energy.", "Nothing tests how far the two crystals would react in time, or whether this interface could be grown. Other faces, endings or oxygen contents can give very different values."], "caution": "Some of these results are doubtful; see the notes after them.", "substrate": {"formula": "MgGeP2", "space_group": "I-42d", "lattice_lengths_A": [5.746, 5.746, 10.588], "face": "(110)", "cells_in_the_ending": 1, "outer_planes_before_relaxing": "MgGeP₂, MgGeP₂ at 2.2 Å", "on_the_relaxed_bare_face": "each element's outermost atom lies at a depth of 0.0 Å for P, 0.7 Å for Mg and 0.8 Å for Ge", "hse06_gap_eV": 2.09, "r2scan_rvv10_gap_without_spin_orbit_coupling_eV": 1.67, "spin_orbit_coupling_included": true, "bare_ionisation_energy_eV": 5.79, "bare_electron_affinity_eV": 3.71}, "film": {"formula": "Ru4Si3", "space_group": "Pnma", "lattice_lengths_A": [5.172, 4.007, 17.111], "face": "(001)", "cells_in_the_ending": 1, "outer_planes_before_relaxing": "RuSi, Ru at 1.0 Å, Si at 1.5 Å, Ru at 2.3 Å", "on_the_relaxed_bare_face": "each element's outermost atom lies at a depth of 0.0 Å for Si and 0.1 Å for Ru", "note": "The lattice lengths are the unstrained crystal's, and the bare levels the strained film's.", "bare_work_function_eV": 4.57}, "fit": "2 cells of Ru₄Si₃(001) on 1 of MgGeP₂(110), with [110] along [1-11], in 43.0 Å² and 92 atoms; the film is strained by +2.4% and +1.4% in the plane and −1.7% along its normal", "values": {"electron_barrier_eV": 0.79, "hole_barrier_eV": 1.29, "work_of_separation_J_per_m2": 2.7, "shortest_distance_across_A": 2.27, "interface_dipole_eV": 0.07}, "standard_errors": {}, "definitions": {"electron_barrier_eV": "The substrate's conduction edge less the Fermi level.", "hole_barrier_eV": "The Fermi level less the substrate's valence edge.", "work_of_separation_J_per_m2": "The energy to part the interface into two relaxed slabs, with the film still strained.", "shortest_distance_across_A": "The shortest distance between an atom of the substrate and one of the film.", "interface_dipole_eV": "How far joining raises the film's levels against the substrate's, from where a common vacuum level puts them."}, "search": ["the learned potential PET-MAD, with D3's dispersion, relaxed 48 placings of 3 pairs of endings, and has a work of separation of 2.93 J/m² for this one", "MgGeP₂ ends, before relaxing and in one cell of its face, in MgGeP₂, MgGeP₂ at 2.2 Å", "Ru₄Si₃ ends, before relaxing and in one cell of its face, in RuSi, Ru at 1.0 Å, Si at 1.5 Å, Ru at 2.3 Å"], "other_endings": ["in the same DFT with Ru₄Si₃ ending in RuSi, RuSi at 1.1 Å, RuSi at 2.4 Å, which ranks 0.34 J/m² behind: electron barrier 0.92 eV, hole barrier 1.16 eV, dipole +0.01 eV and work of separation 2.35 J/m², with a bare work function of 4.64 eV for Ru₄Si₃ and Si–P nearest across (its joined cell's furthest atom, of Mg, moved 0.45 Å)", "in the same DFT with Ru₄Si₃ ending in RuSi, RuSi at 1.3 Å, RuSi at 2.4 Å, which ranks 0.39 J/m² behind: electron barrier 0.86 eV, hole barrier 1.23 eV, dipole +0.10 eV and work of separation 2.29 J/m², with a bare work function of 4.66 eV for Ru₄Si₃ and Si–P nearest across (its joined cell's furthest atom, of Mg, moved 0.39 Å)"], "bonding": "shortest distance across 2.27 Å (Si–P, the film's atom first); contacts within 1.17 times their covalent radii and 0.7 Å of both atoms' shortest: Si–P 4.6 per nm² at 2.27–2.28 Å, Ru–P 4.6 per nm² at 2.34–2.37 Å, Ru–Ge 7.0 per nm² at 2.40–2.50 Å, Ru–Mg 7.0 per nm² at 2.69–2.94 Å, Si–Mg 2.3 per nm² at 2.90 Å", "structure": {"cell_A": [[6.673, 0.0, 0.0], [-1.726, 6.446, 0.0], [0.0, 0.0, 48.0]], "symbols": "P Mg Ge P P Mg Ge P P Mg Ge P P Mg Ge P P Mg Ge P P Mg Ge P P Mg Ge P P Mg Ge P P Mg Ge P Si Ru Ru Si Si Ru Ru Si Ru Ru Si Ru Ru Si Si Ru Ru Si Si Ru Ru Si Ru Ru Si Ru Ru Si Si Ru Ru Si Si Ru Ru Si Ru Ru Si Ru Ru Si Si Ru Ru Si Si Ru Ru Si Ru Ru Si Ru Ru Si", "substrate_atoms": 36, "positions_from_the_learned_potential_A": [[4.84, 3.84, 7.15], [-1.49, 6.23, 7.82], [2.94, 3.09, 7.95], [2.57, 0.84, 7.52], [1.49, 4.1, 9.4], [5.8, 3.23, 9.46], [1.64, 6.43, 9.53], [5.57, 0.72, 9.72], [2.24, 0.7, 11.46], [2.47, 3.22, 11.6], [-1.7, 6.44, 11.62], [4.86, 4.12, 11.69], [5.7, 0.9, 13.51], [1.61, 6.45, 13.63], [-0.86, 3.22, 13.63], [1.35, 3.93, 13.75], [4.69, 3.93, 15.54], [-1.73, 6.45, 15.66], [2.47, 3.22, 15.66], [2.36, 0.9, 15.78], [1.5, 4.13, 17.57], [-0.86, 3.22, 17.69], [1.61, 6.45, 17.69], [5.55, 0.71, 17.82], [2.19, 0.74, 19.56], [2.38, 3.26, 19.79], [-1.7, 6.4, 19.69], [4.77, 4.08, 19.88], [5.81, 0.82, 21.63], [3.36, 0.08, 21.65], [5.77, 3.15, 21.76], [1.21, 4.07, 21.94], [4.59, 3.16, 23.84], [6.46, 0.3, 24.03], [1.85, 3.76, 24.12], [3.15, 1.32, 23.82], [6.16, 0.52, 40.85], [3.96, 2.2, 40.84], [2.53, 5.86, 39.8], [2.02, 1.13, 39.92], [4.66, 1.67, 38.67], [0.16, 0.0, 38.56], [2.8, 0.54, 37.62], [3.28, 5.29, 37.37], [5.37, 1.12, 36.47], [3.28, 2.74, 35.99], [2.96, 0.42, 35.18], [3.17, 5.38, 34.81], [4.7, 1.64, 33.82], [0.1, 0.05, 33.78], [2.4, 5.96, 32.59], [2.11, 1.07, 32.56], [6.09, 0.57, 31.51], [4.08, 2.13, 31.48], [1.46, 1.58, 30.31], [1.75, 6.4, 30.27], [3.41, 2.63, 29.32], [5.31, 1.18, 29.06], [3.12, 5.11, 28.08], [2.95, 0.5, 27.59], [3.1, 2.88, 26.93], [5.78, 0.81, 26.8], [1.54, 1.71, 25.49], [3.93, 0.02, 25.52], [1.96, 3.74, 40.85], [-0.24, 5.43, 40.84], [0.06, 2.64, 39.8], [4.5, 4.36, 39.92], [0.46, 4.9, 38.67], [2.63, 3.23, 38.56], [5.27, 3.76, 37.62], [0.81, 2.06, 37.37], [1.17, 4.35, 36.47], [-0.92, 5.96, 35.99], [5.43, 3.64, 35.18], [0.7, 2.15, 34.81], [0.5, 4.86, 33.82], [2.57, 3.27, 33.78], [-0.08, 2.73, 32.59], [4.58, 4.29, 32.56], [1.89, 3.79, 31.51], [-0.12, 5.35, 31.48], [3.91, 4.79, 30.3], [-0.66, 3.27, 30.27], [-1.02, 6.03, 29.14], [0.9, 4.57, 28.83], [0.94, 2.28, 28.1], [5.34, 3.62, 27.59], [-0.79, 5.83, 26.6], [1.1, 4.4, 26.29], [3.8, 4.68, 25.43], [-0.58, 2.8, 25.53]], "relaxed_positions_A": [[4.84, 3.84, 7.15], [-1.49, 6.23, 7.82], [2.94, 3.09, 7.95], [2.57, 0.84, 7.52], [1.49, 4.1, 9.4], [5.8, 3.23, 9.46], [1.64, 6.43, 9.53], [5.57, 0.72, 9.72], [2.24, 0.7, 11.46], [2.47, 3.22, 11.6], [-1.7, 6.44, 11.62], [4.86, 4.12, 11.69], [5.7, 0.9, 13.51], [1.61, 6.45, 13.63], [-0.86, 3.22, 13.63], [1.35, 3.93, 13.75], [4.69, 3.93, 15.54], [-1.73, 6.45, 15.66], [2.47, 3.22, 15.66], [2.36, 0.9, 15.78], [1.5, 4.13, 17.57], [-0.86, 3.22, 17.69], [1.61, 6.45, 17.69], [5.55, 0.71, 17.82], [2.19, 0.74, 19.55], [2.38, 3.27, 19.8], [-1.71, 6.39, 19.7], [4.78, 4.07, 19.86], [5.81, 0.81, 21.63], [3.37, 0.08, 21.65], [5.76, 3.15, 21.77], [1.2, 4.07, 21.95], [4.58, 3.17, 23.85], [6.55, 0.24, 24.02], [1.82, 3.76, 24.14], [3.15, 1.33, 23.8], [6.16, 0.52, 40.89], [3.96, 2.21, 40.87], [2.54, 5.87, 39.83], [2.02, 1.14, 39.95], [4.66, 1.68, 38.7], [0.16, 0.01, 38.59], [2.8, 0.54, 37.65], [3.29, 5.29, 37.41], [5.37, 1.13, 36.5], [3.28, 2.74, 36.02], [2.96, 0.42, 35.21], [3.17, 5.38, 34.84], [4.7, 1.64, 33.85], [0.1, 0.05, 33.81], [2.4, 5.96, 32.62], [2.11, 1.07, 32.59], [6.09, 0.57, 31.54], [4.08, 2.13, 31.51], [1.43, 1.6, 30.34], [1.75, 6.4, 30.29], [3.41, 2.63, 29.36], [5.31, 1.18, 29.05], [3.1, 5.11, 28.1], [2.94, 0.52, 27.61], [3.09, 2.88, 26.96], [5.79, 0.81, 26.8], [1.55, 1.73, 25.51], [3.93, 0.06, 25.52], [1.96, 3.75, 40.89], [-0.24, 5.43, 40.87], [0.06, 2.64, 39.83], [4.5, 4.36, 39.95], [0.46, 4.9, 38.7], [2.63, 3.23, 38.59], [5.27, 3.76, 37.65], [0.81, 2.07, 37.41], [1.17, 4.35, 36.5], [-0.92, 5.96, 36.02], [5.43, 3.64, 35.21], [0.7, 2.16, 34.84], [0.5, 4.86, 33.85], [2.57, 3.28, 33.81], [-0.08, 2.74, 32.62], [4.58, 4.3, 32.59], [1.89, 3.79, 31.54], [-0.12, 5.35, 31.51], [3.89, 4.81, 30.34], [-0.66, 3.28, 30.29], [-1.03, 6.04, 29.14], [0.85, 4.6, 28.81], [0.93, 2.29, 28.12], [5.32, 3.63, 27.59], [-0.78, 5.83, 26.58], [1.08, 4.42, 26.32], [3.75, 4.67, 25.45], [-0.59, 2.78, 25.52]], "largest_force_eV_per_A": 0.025}, "notes_on_the_results": {"warnings": ["The crystals have begun to react or mix, and the values include that. These atoms have lost at least half of their shortest bonds to their own crystal, and are bonded to the other: 1 Mg of MgGeP₂ (from P to Ru)."]}, "run_times": ["structure search with the learned potential PET-MAD and D3 (92 atoms): 211 s on 16 vCPUs (AMD EPYC).", "r²SCAN+rVV10 potentials and edges of a bulk crystal in our DFT code (8 atoms): 5 s on 16 vCPUs (AMD EPYC).", "HSE06 band edges of a bulk crystal in our DFT code (8 atoms): 10 s on 16 vCPUs (AMD EPYC).", "r²SCAN+rVV10 relaxation of a slab in our DFT code, 7 runs (36 to 92 atoms): 40 to 390 s each on 16 vCPUs (AMD EPYC, Intel Xeon).", "r²SCAN+rVV10 single point of a slab in our DFT code, 7 runs (36 to 92 atoms): 39 to 761 s each on 16 vCPUs (AMD EPYC, Intel Xeon)."]}